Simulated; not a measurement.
{"material": "F-43m GaP(110) on F-43m TaRuSb(110)", "family": "junctions of semiconductors and insulators", "design": {"substrate": "TaRuSb", "film": "GaP", "fit": 1}, "method": "One abrupt interface between two stoichiometric slabs in vacuum, at 0 K, with the film strained to the substrate. Indices are on the axes of each space group's standard setting. Each crystal was relaxed beforehand in r²SCAN+rVV10 in VASP. The learned potential PET-MAD ranked its faces and endings, and with D3 chose the arrangement, and but for magnetic metals and some other magnets set the film's thinning and inner displacements and each slab's far face, which DFT holds as they are. r²SCAN+rVV10 in our DFT code (PAW, 480 eV, dipole correction) relaxed up to 6 Å on each side of the interface, and the same atoms of each slab alone, for up to three pairs of endings. The values are those of the pair with the highest work of separation less the cost of its two cuts, which is the potential's less what the bare slabs gain in DFT. Band edges are those of the unstrained bulk crystals in HSE06, plus any spin–orbit shift from r²SCAN in VASP, lined up by the atoms' potentials in each slab's middle, and followed to the interface along any field there.", "check_against_measurements": {"summary": "The valence offsets were compared with published measurements on 103 pairs, whatever face was measured, and the conduction offsets on 40, many of them derived from measured gaps. They were 0.91 and 0.93 eV off (root mean square). Half of the valence offsets were within 0.38 eV, but 19 missed by over 1 eV, and the worst by 3.9 eV. Sorted afterwards, those with a face that is said to be made neutral by a partly filled plane, or with a warning of a field, did no better than predicting no change, and those with a gap of over 6 eV were about 1.2 eV off. The work and the dipole are unchecked. About a fifth of the library was added after this comparison: most of its magnets, ordered alloys and semimetals, every crystal of over 24 atoms, and those with Pr, Nd or a noble gas.", "properties": {"valence offset": {"bar": "missed, with a mean error in a change of 0.92 eV, against a bar of 0.35 and 1.76 for predicting no change", "least_change_taken_as_resolved": "0.95 eV"}, "conduction offset": {"bar": "missed, with a mean error in a change of 0.70 eV, against a bar of 0.35 and 1.42 for predicting no change", "least_change_taken_as_resolved": "0.95 eV"}}}, "known_limit": "Our DFT code often warns that a k-mesh, which is shifted off Γ, lacks the crystal's symmetry. For 107 bulk crystals with that warning, the HSE06 gaps were within 0.1 eV of VASP's. Its effect on the slabs is untested.", "warnings": ["Nothing tests how far the two crystals would react in time, or whether this interface could be grown. Other faces, endings or oxygen contents can give very different values."], "caution": "Some of these results are doubtful; see the notes after them.", "substrate": {"formula": "TaRuSb", "space_group": "F-43m", "lattice_lengths_A": [6.141, 6.141, 6.141], "face": "(110)", "cells_in_the_ending": 1, "outer_planes_before_relaxing": "TaRuSb, TaRuSb at 2.2 Å", "on_the_relaxed_bare_face": "each element's outermost atom lies at a depth of 0.0 Å for Sb, 0.4 Å for Ru and 0.4 Å for Ta", "hse06_gap_eV": 1.25, "r2scan_rvv10_gap_without_spin_orbit_coupling_eV": 0.86, "spin_orbit_coupling_included": true, "bare_ionisation_energy_eV": 4.77, "bare_electron_affinity_eV": 3.52}, "film": {"formula": "GaP", "space_group": "F-43m", "lattice_lengths_A": [5.434, 5.434, 5.434], "face": "(110)", "cells_in_the_ending": 1, "outer_planes_before_relaxing": "GaP, GaP at 1.9 Å", "on_the_relaxed_bare_face": "each element's outermost atom lies at a depth of 0.0 Å for P and 0.6 Å for Ga", "note": "The lattice lengths are the unstrained crystal's, and the bare levels the strained film's.", "hse06_gap_eV": 2.21, "r2scan_rvv10_gap_without_spin_orbit_coupling_eV": 1.79, "spin_orbit_coupling_included": true, "bare_ionisation_energy_eV": 5.68, "bare_electron_affinity_eV": 3.46}, "fit": "4 cells of GaP(110) on 3 of TaRuSb(110), with [1-10] along [1-1-2], in 80.0 Å² and 179 atoms; the film is strained by −2.1% and −2.1% in the plane and +1.3% along its normal", "values": {"valence_offset_eV": -0.24, "conduction_offset_eV": 0.72, "work_of_separation_J_per_m2": 1.86, "shortest_distance_across_A": 2.4, "interface_dipole_eV": 0.67, "alignment": "straddling (type I), with the lower conduction edge in TaRuSb and the higher valence edge in TaRuSb"}, "standard_errors": {}, "definitions": {"valence_offset_eV": "The film's valence edge less the substrate's.", "conduction_offset_eV": "The film's conduction edge less the substrate's.", "work_of_separation_J_per_m2": "The energy to part the interface into two relaxed slabs, with the film still strained.", "shortest_distance_across_A": "The shortest distance between an atom of the substrate and one of the film.", "interface_dipole_eV": "How far joining raises the film's levels against the substrate's, from where a common vacuum level puts them."}, "search": ["the learned potential PET-MAD, with D3's dispersion, relaxed 32 placings, and has a work of separation of 1.85 J/m² for this one", "TaRuSb ends, before relaxing and in one cell of its face, in TaRuSb, TaRuSb at 2.2 Å", "GaP ends, before relaxing and in one cell of its face, in GaP, GaP at 1.9 Å"], "other_endings": [], "bonding": "shortest distance across 2.40 Å (P–Ru, the film's atom first); contacts within 1.17 times their covalent radii and 0.7 Å of both atoms' shortest: P–Ru 2.5 per nm² at 2.40–2.52 Å, Ga–Ru 5.0 per nm² at 2.45–2.99 Å, P–Ta 5.0 per nm² at 2.45–2.82 Å, P–Sb 1.3 per nm² at 2.56 Å, Ga–Ta 3.8 per nm² at 2.66–3.09 Å, Ga–Sb 2.5 per nm² at 2.74–2.80 Å", "structure": {"cell_A": [[4.342, 6.141, 0.0], [-8.684, 6.141, 0.0], [0.0, 0.0, 56.0]], "symbols": "Ta Ru Sb Ta Ru Sb Ta Ru Sb Ta Ru Sb Ta Ru Sb Ta Ru Sb Ta Ru Sb Ta Ru Sb Ta Ru Sb Ta Ru Sb Ta Ru Sb Ta Ru Sb Ta Ru Sb Ta Ru Sb Ta Ru Sb Ta Ru Sb Ta Ru Sb Ta Ru Sb Ta Ru Sb Ta Ru Sb Ta Ru Sb Ta Ru Sb Ta Ru Sb Ta Ru Sb Ta Ru Sb Ta Ru Sb Ta Ru Sb Ta Ru Sb Ta Ru Sb Ta Ru Sb Ta Ru Sb Ta Ru Sb Ta Ru Sb Ga P Ga P Ga P Ga P Ga P Ga P Ga P Ga P Ga P Ga P Ga P Ga P Ga P Ga P Ga P Ga P Ga P Ga P Ga P Ga P Ga P Ga P Ga P Ga P Ga P Ga P Ga P Ga P Ga P Ga P Ga P Ga P Ga P Ga P Ga P Ga P Ga P Ga P Ga P Ga P", "substrate_atoms": 99, "positions_from_the_learned_potential_A": [[-4.34, 6.14, 7.42], [-6.51, 4.65, 7.42], [-4.34, 9.11, 7.11], [-2.17, 9.23, 9.39], [-4.34, 7.64, 9.46], [-2.17, 6.16, 9.52], [-4.34, 6.13, 11.65], [-6.51, 4.61, 11.64], [-4.34, 9.21, 11.61], [-2.17, 9.21, 13.79], [-4.34, 7.68, 13.79], [-2.17, 6.14, 13.79], [-4.34, 6.14, 15.96], [-6.51, 4.61, 15.96], [-4.34, 9.21, 15.96], [-2.17, 9.21, 18.13], [-4.34, 7.68, 18.13], [-2.17, 6.14, 18.13], [-4.34, 6.14, 20.3], [-2.17, 10.75, 20.3], [-4.34, 9.21, 20.3], [-2.17, 9.21, 22.48], [-4.34, 7.68, 22.48], [-2.17, 6.14, 22.48], [-4.35, 6.14, 24.64], [-6.53, 4.62, 24.66], [-4.34, 9.22, 24.63], [-2.19, 9.2, 26.84], [-4.36, 7.65, 26.76], [-2.17, 6.18, 26.78], [-4.39, 6.06, 28.96], [-2.17, 10.65, 29.06], [-4.37, 9.03, 29.02], [-4.34, 12.28, 7.42], [2.18, 4.65, 7.42], [0.0, 2.97, 7.11], [2.17, 3.09, 9.39], [-0.0, 1.5, 9.46], [-6.51, 6.16, 9.52], [-4.34, 12.27, 11.65], [2.17, 4.61, 11.64], [0.0, 3.07, 11.61], [2.17, 3.07, 13.79], [0.0, 1.54, 13.79], [-6.51, 6.14, 13.79], [-8.68, 6.14, 15.96], [2.17, 4.61, 15.96], [0.0, 3.07, 15.96], [2.17, 3.07, 18.13], [0.0, 1.54, 18.13], [-6.51, 6.14, 18.13], [0.0, 0.0, 20.3], [2.17, 4.61, 20.3], [0.0, 3.07, 20.3], [-6.51, 9.21, 22.48], [0.0, 1.54, 22.48], [-6.51, 6.14, 22.48], [-8.67, 6.15, 24.65], [2.18, 4.59, 24.6], [0.01, 3.07, 24.65], [-6.5, 9.18, 26.79], [-0.02, 1.54, 26.86], [-6.53, 6.12, 26.85], [-4.42, 12.14, 28.9], [2.21, 4.56, 28.82], [-0.06, 3.15, 29.02], [0.0, 6.14, 7.42], [-2.17, 4.65, 7.42], [0.0, 9.11, 7.11], [-2.17, 3.09, 9.39], [-0.0, 7.64, 9.46], [2.17, 6.16, 9.52], [0.0, 6.13, 11.65], [-2.17, 4.61, 11.64], [0.0, 9.21, 11.61], [-2.17, 3.07, 13.79], [0.0, 7.68, 13.79], [2.17, 6.14, 13.79], [0.0, 6.14, 15.96], [-2.17, 4.61, 15.96], [-4.34, 3.07, 15.96], [-2.17, 3.07, 18.13], [0.0, 7.68, 18.13], [2.17, 6.14, 18.13], [0.0, 6.14, 20.3], [-2.17, 4.61, 20.3], [0.0, 9.21, 20.3], [-2.17, 3.07, 22.48], [0.0, 7.68, 22.48], [2.17, 6.14, 22.48], [-0.0, 6.14, 24.61], [-2.16, 4.6, 24.64], [-4.35, 3.09, 24.62], [-2.15, 3.12, 26.8], [0.02, 7.65, 26.72], [2.17, 6.15, 26.71], [0.11, 6.16, 28.89], [-2.21, 4.73, 28.92], [0.11, 9.12, 28.83], [1.37, 7.06, 48.27], [-0.66, 6.19, 48.89], [-1.57, 6.83, 46.79], [2.75, 6.09, 46.68], [1.67, 6.85, 44.74], [-0.53, 6.1, 44.79], [-1.57, 6.83, 42.82], [2.75, 6.08, 42.82], [1.68, 6.83, 40.88], [-0.51, 6.08, 40.88], [-1.57, 6.83, 38.93], [2.75, 6.08, 38.93], [1.68, 6.83, 36.98], [-0.51, 6.08, 36.98], [-1.52, 6.78, 35.01], [2.7, 6.11, 34.97], [1.64, 6.73, 32.9], [-0.57, 6.05, 32.98], [-1.56, 6.87, 30.93], [2.23, 6.29, 30.56], [-2.97, 10.13, 48.27], [-5.0, 9.26, 48.89], [-5.91, 9.9, 46.79], [-1.6, 9.16, 46.68], [-2.67, 9.92, 44.74], [-4.87, 9.17, 44.79], [-5.92, 9.9, 42.82], [-1.6, 9.15, 42.82], [-2.66, 9.9, 40.88], [-4.85, 9.15, 40.88], [-5.92, 9.9, 38.93], [-1.6, 9.15, 38.93], [-2.66, 9.9, 36.98], [-4.85, 9.15, 36.98], [-5.91, 9.95, 35.06], [-1.59, 9.09, 35.06], [-2.62, 9.89, 33.14], [-4.87, 9.32, 33.06], [2.51, 3.84, 31.22], [-1.63, 9.35, 31.1], [-0.8, 3.99, 48.27], [-2.83, 3.12, 48.89], [-3.74, 3.76, 46.79], [0.57, 3.02, 46.68], [-0.5, 3.78, 44.74], [-2.7, 3.03, 44.79], [-3.74, 3.76, 42.82], [0.58, 3.01, 42.82], [-0.49, 3.76, 40.88], [-2.68, 3.01, 40.88], [-3.74, 3.76, 38.93], [0.58, 3.01, 38.93], [-0.49, 3.76, 36.98], [-2.68, 3.01, 36.98], [-3.76, 3.74, 35.04], [0.59, 3.04, 35.05], [-0.53, 3.72, 33.12], [-2.68, 2.91, 33.13], [-3.72, 3.94, 31.38], [0.58, 2.57, 31.39], [-5.14, 7.06, 48.27], [-7.17, 6.19, 48.89], [-8.08, 6.83, 46.79], [-3.77, 6.09, 46.68], [-4.84, 6.85, 44.74], [-7.04, 6.1, 44.79], [-8.09, 6.83, 42.82], [-3.77, 6.08, 42.82], [-4.83, 6.83, 40.88], [-7.02, 6.08, 40.88], [-8.09, 6.83, 38.93], [-3.77, 6.08, 38.93], [-4.83, 6.83, 36.98], [-7.02, 6.08, 36.98], [-8.15, 6.87, 35.09], [-3.73, 6.08, 35.07], [-4.84, 6.99, 33.25], [-6.94, 6.04, 33.29], [-7.52, 6.42, 31.13], [-3.8, 6.26, 31.33]], "relaxed_positions_A": [[-4.34, 6.14, 7.42], [-6.51, 4.65, 7.42], [-4.34, 9.11, 7.11], [-2.17, 9.23, 9.39], [-4.34, 7.64, 9.46], [-2.17, 6.16, 9.52], [-4.34, 6.13, 11.65], [-6.51, 4.61, 11.64], [-4.34, 9.21, 11.61], [-2.17, 9.21, 13.79], [-4.34, 7.68, 13.79], [-2.17, 6.14, 13.79], [-4.34, 6.14, 15.96], [-6.51, 4.61, 15.96], [-4.34, 9.21, 15.96], [-2.17, 9.21, 18.13], [-4.34, 7.68, 18.13], [-2.17, 6.14, 18.13], [-4.34, 6.14, 20.3], [-2.17, 10.75, 20.3], [-4.34, 9.21, 20.3], [-2.17, 9.21, 22.48], [-4.34, 7.68, 22.48], [-2.17, 6.14, 22.48], [-4.36, 6.15, 24.65], [-6.53, 4.63, 24.68], [-4.34, 9.22, 24.63], [-2.18, 9.22, 26.83], [-4.35, 7.68, 26.76], [-2.18, 6.18, 26.79], [-4.37, 6.14, 29.03], [-2.12, 10.73, 29.15], [-4.29, 9.1, 28.99], [-4.34, 12.28, 7.42], [2.18, 4.65, 7.42], [0.0, 2.97, 7.11], [2.17, 3.09, 9.39], [-0.0, 1.5, 9.46], [-6.51, 6.16, 9.52], [-4.34, 12.27, 11.65], [2.17, 4.61, 11.64], [0.0, 3.07, 11.61], [2.17, 3.07, 13.79], [0.0, 1.54, 13.79], [-6.51, 6.14, 13.79], [-8.68, 6.14, 15.96], [2.17, 4.61, 15.96], [0.0, 3.07, 15.96], [2.17, 3.07, 18.13], [0.0, 1.54, 18.13], [-6.51, 6.14, 18.13], [0.0, 0.0, 20.3], [2.17, 4.61, 20.3], [0.0, 3.07, 20.3], [-6.51, 9.21, 22.48], [0.0, 1.54, 22.48], [-6.51, 6.14, 22.48], [-8.68, 6.16, 24.67], [2.19, 4.6, 24.63], [0.01, 3.06, 24.66], [-6.49, 9.21, 26.83], [-0.01, 1.56, 26.9], [-6.54, 6.13, 26.9], [-4.49, 12.44, 29.14], [2.29, 4.63, 28.95], [-0.03, 3.27, 28.96], [0.0, 6.14, 7.42], [-2.17, 4.65, 7.42], [0.0, 9.11, 7.11], [-2.17, 3.09, 9.39], [-0.0, 7.64, 9.46], [2.17, 6.16, 9.52], [0.0, 6.13, 11.65], [-2.17, 4.61, 11.64], [0.0, 9.21, 11.61], [-2.17, 3.07, 13.79], [0.0, 7.68, 13.79], [2.17, 6.14, 13.79], [0.0, 6.14, 15.96], [-2.17, 4.61, 15.96], [-4.34, 3.07, 15.96], [-2.17, 3.07, 18.13], [0.0, 7.68, 18.13], [2.17, 6.14, 18.13], [0.0, 6.14, 20.3], [-2.17, 4.61, 20.3], [0.0, 9.21, 20.3], [-2.17, 3.07, 22.48], [0.0, 7.68, 22.48], [2.17, 6.14, 22.48], [0.0, 6.13, 24.62], [-2.16, 4.6, 24.65], [-4.35, 3.1, 24.61], [-2.17, 3.13, 26.83], [0.02, 7.66, 26.71], [2.2, 6.14, 26.75], [0.08, 6.24, 28.9], [-2.24, 4.76, 28.97], [0.08, 9.13, 28.87], [1.38, 6.93, 48.28], [-0.65, 6.06, 48.9], [-1.56, 6.71, 46.81], [2.75, 5.96, 46.7], [1.68, 6.72, 44.76], [-0.52, 5.97, 44.8], [-1.57, 6.71, 42.84], [2.75, 5.96, 42.84], [1.69, 6.71, 40.89], [-0.5, 5.96, 40.89], [-1.57, 6.71, 38.94], [2.75, 5.96, 38.94], [1.69, 6.71, 37.0], [-0.5, 5.96, 37.0], [-1.47, 6.63, 34.99], [2.69, 6.0, 34.97], [1.65, 6.6, 32.88], [-0.56, 5.87, 32.95], [-1.52, 6.85, 30.93], [2.07, 6.43, 30.52], [-2.96, 10.0, 48.28], [-4.99, 9.13, 48.9], [-5.9, 9.78, 46.81], [-1.59, 9.03, 46.7], [-2.67, 9.79, 44.76], [-4.86, 9.04, 44.8], [-5.91, 9.78, 42.84], [-1.59, 9.03, 42.84], [-2.65, 9.78, 40.89], [-4.84, 9.03, 40.89], [-5.91, 9.78, 38.94], [-1.59, 9.03, 38.94], [-2.65, 9.78, 37.0], [-4.84, 9.03, 37.0], [-5.93, 9.84, 35.08], [-1.59, 8.96, 35.06], [-2.66, 9.83, 33.17], [-4.92, 9.19, 33.07], [2.54, 3.34, 31.06], [-1.64, 9.31, 31.17], [-0.79, 3.86, 48.28], [-2.82, 2.99, 48.9], [-3.73, 3.64, 46.81], [0.58, 2.89, 46.7], [-0.49, 3.65, 44.76], [-2.69, 2.9, 44.8], [-3.74, 3.64, 42.84], [0.58, 2.89, 42.84], [-0.48, 3.64, 40.89], [-2.67, 2.89, 40.89], [-3.74, 3.64, 38.94], [0.58, 2.89, 38.94], [-0.48, 3.64, 37.0], [-2.67, 2.89, 37.0], [-3.75, 3.61, 35.05], [0.58, 2.92, 35.03], [-0.5, 3.5, 33.02], [-2.67, 2.78, 33.13], [-3.73, 3.87, 31.41], [0.49, 2.04, 31.14], [-5.14, 6.93, 48.28], [-7.16, 6.06, 48.9], [-8.07, 6.71, 46.81], [-3.76, 5.96, 46.7], [-4.84, 6.72, 44.76], [-7.04, 5.97, 44.8], [-8.08, 6.71, 42.84], [-3.76, 5.96, 42.84], [-4.82, 6.71, 40.89], [-7.01, 5.96, 40.89], [-8.08, 6.71, 38.94], [-3.76, 5.96, 38.94], [-4.82, 6.71, 37.0], [-7.01, 5.96, 37.0], [-8.15, 6.76, 35.09], [-3.68, 5.94, 35.13], [-4.79, 6.88, 33.37], [-6.92, 5.99, 33.29], [-6.77, 6.18, 30.97], [-3.78, 6.18, 31.41]], "largest_force_eV_per_A": 0.018}, "notes_on_the_results": {"warnings": ["The slab of TaRuSb carries a field, by which its levels are put 0.13 eV lower at the interface than in its middle. The values are less sure for that.", "Alone, the slab of TaRuSb has states deep in its gap, as a face that isn't fully reconstructed does. Its bare levels, the dipole and the work may therefore be far from a real surface's, and so may the line-up where the crystals hardly bond.", "The joined cell has rearranged, moving an atom of Ga in GaP by 1.4 Å, and another search could end elsewhere.", "The crystals have begun to react or mix, and the values include that. These atoms have lost at least half of their shortest bonds to their own crystal, and are bonded to the other: 1 P of GaP (from Ga to Ru)."]}, "run_times": ["structure search with the learned potential PET-MAD and D3 (179 atoms): 229 s on 16 vCPUs (AMD EPYC).", "r²SCAN+rVV10 potentials and edges of a bulk crystal in our DFT code, 2 runs (2 to 3 atoms): 3 to 5 s each on 16 vCPUs (AMD EPYC).", "HSE06 band edges of a bulk crystal in our DFT code, 2 runs (2 to 3 atoms): 8 s each on 16 vCPUs (AMD EPYC, Intel Xeon).", "r²SCAN+rVV10 relaxation of a slab in our DFT code, 3 runs (80 to 179 atoms): 24 to 1,294 s each on 16 vCPUs (AMD EPYC, Intel Xeon).", "r²SCAN+rVV10 single point of a slab in our DFT code, 3 runs (80 to 179 atoms): 49 to 311 s each on 16 vCPUs (AMD EPYC, Intel Xeon)."]}